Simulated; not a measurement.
{"series": "Mg clusters on Ru(0001), with a full layer of H in fcc hollows", "what_changes": "the number of atoms", "about": "These values are gathered from the members' own records, and the series may have further members that aren't given here. A pair of members is compared in the methods that have both. The methods disagree on it if two put it in opposite orders, each by more than any stated margin, and it's otherwise too close to tell if one is within that margin. Signs are counted likewise. A percentage is null where the mean size is within the margin. Agreement between methods doesn't show that they're right.", "quantities": [{"quantity": "binding of the last atom, against a lone adatom, in eV", "methods_and_checks": ["Slab DFT in our DFT code, on the lowest flat and heaped clusters that a search with learned potentials and DFT found. Each semilocal method relaxed those, and any hybrid's or VASP's values are single points. A positive binding is a gain. One that breaks or much stretches a bond of the slab counts as reacted, and is used only where no other was found, or where most clusters react. A cluster is heaped if an atom sits on top of others, or stands over 1.2 Å above one and clearly further from the slab, so an upright one counts. Any other is called flat, and can be tilted, puckered or even three-dimensional. Either may be a saddle. This method missed our own marks against measurements. In r²SCAN+rVV10, dimers' binding on metals had a median error of 47% (0.09 eV; always guessing the measured median gives 34%), too strong in 6 of 14, with the right sign in 10 of 11 changes over 0.1 eV. Lone atoms' binding, nearly all on metals, had a median error of 26% (0.53 eV; always guessing the measured median gives 15%), too strong in 21 of 26, with the right sign in 48 of 62 changes over 0.1 eV. Whether the flat cluster of six is the lower gave the observed wetting in 50 of 59 pairs, and wrongly said 'wets' in 9 and 'does not wet' in 0, while guessing that metals alone are wetted gets 50. No nitride, silica or passivated face was among these. The search can miss a form's lowest cluster, and the slab, its mesh or a sheet's cell can be too small. A search of twice the effort from another seed, on 25 random pairs whose surface mostly stays intact, ended over 0.1 eV lower for 8 of 129 structures and as much higher for 1 (by at most 1.2 eV, or 11% of that one's binding against free atoms). It found 6 forms that the first hadn't, and missed 3. With a denser mesh (and a metal one layer thicker) or a wider sheet, the binding per atom of 12 clusters of four against free atoms moved by at most 0.09 eV (2%). Heaped less flat moved by at most 0.11 eV (10% of its mean size), but for one case whose new search missed the lowest heap, by 2.0 eV."], "members": [{"member": "2 atoms", "r²SCAN+rVV10": 0.18, "RPBE": 0.32, "PBEsol": 0.14}, {"member": "3 atoms", "r²SCAN+rVV10": 0.54, "RPBE": 0.5, "PBEsol": 0.52}, {"member": "4 atoms", "r²SCAN+rVV10": -0.01, "RPBE": 0.09, "PBEsol": 0.0}, {"member": "5 atoms", "r²SCAN+rVV10": 0.28, "RPBE": 0.36, "PBEsol": 0.27}, {"member": "6 atoms", "r²SCAN+rVV10": 0.35, "RPBE": 0.43, "PBEsol": 0.32}], "agreement": {"margin": 0.05, "all methods": {"on_each_member's_sign": {"agree": 4, "disagree": 0, "too_close_to_tell": 1}, "on_each_pair's_order": {"agree": 8, "disagree": 0, "too_close_to_tell": 2}}, "RPBE against r²SCAN+rVV10": {"on_each_member's_sign": {"agree": 4, "disagree": 0, "too_close_to_tell": 1}, "on_each_pair's_order": {"agree": 9, "disagree": 0, "too_close_to_tell": 1}, "mean_difference": 0.072, "mean_absolute_difference_as_percent_of_the_mean_size": 32.4, "mean_absolute_difference_in_changes_between_members_as_percent_of_their_mean_size": 29.9}, "PBEsol against r²SCAN+rVV10": {"on_each_member's_sign": {"agree": 4, "disagree": 0, "too_close_to_tell": 1}, "on_each_pair's_order": {"agree": 9, "disagree": 0, "too_close_to_tell": 1}, "mean_difference": -0.018, "mean_absolute_difference_as_percent_of_the_mean_size": 8.1, "mean_absolute_difference_in_changes_between_members_as_percent_of_their_mean_size": 9.4}}}, {"quantity": "energy per atom over the bulk metal, in eV", "methods_and_checks": ["Slab DFT in our DFT code, on the lowest flat and heaped clusters that a search with learned potentials and DFT found. Each semilocal method relaxed those, and any hybrid's or VASP's values are single points. A positive binding is a gain. One that breaks or much stretches a bond of the slab counts as reacted, and is used only where no other was found, or where most clusters react. A cluster is heaped if an atom sits on top of others, or stands over 1.2 Å above one and clearly further from the slab, so an upright one counts. Any other is called flat, and can be tilted, puckered or even three-dimensional. Either may be a saddle. This method missed our own marks against measurements. In r²SCAN+rVV10, dimers' binding on metals had a median error of 47% (0.09 eV; always guessing the measured median gives 34%), too strong in 6 of 14, with the right sign in 10 of 11 changes over 0.1 eV. Lone atoms' binding, nearly all on metals, had a median error of 26% (0.53 eV; always guessing the measured median gives 15%), too strong in 21 of 26, with the right sign in 48 of 62 changes over 0.1 eV. Whether the flat cluster of six is the lower gave the observed wetting in 50 of 59 pairs, and wrongly said 'wets' in 9 and 'does not wet' in 0, while guessing that metals alone are wetted gets 50. No nitride, silica or passivated face was among these. The search can miss a form's lowest cluster, and the slab, its mesh or a sheet's cell can be too small. A search of twice the effort from another seed, on 25 random pairs whose surface mostly stays intact, ended over 0.1 eV lower for 8 of 129 structures and as much higher for 1 (by at most 1.2 eV, or 11% of that one's binding against free atoms). It found 6 forms that the first hadn't, and missed 3. With a denser mesh (and a metal one layer thicker) or a wider sheet, the binding per atom of 12 clusters of four against free atoms moved by at most 0.09 eV (2%). Heaped less flat moved by at most 0.11 eV (10% of its mean size), but for one case whose new search missed the lowest heap, by 2.0 eV."], "members": [{"member": "2 atoms", "r²SCAN+rVV10": 0.09, "RPBE": 0.28, "PBEsol": 0.11}, {"member": "3 atoms", "r²SCAN+rVV10": -0.06, "RPBE": 0.17, "PBEsol": -0.04}, {"member": "4 atoms", "r²SCAN+rVV10": 0.01, "RPBE": 0.22, "PBEsol": 0.02}, {"member": "5 atoms", "r²SCAN+rVV10": -0.01, "RPBE": 0.19, "PBEsol": -0.01}, {"member": "6 atoms", "r²SCAN+rVV10": -0.04, "RPBE": 0.16, "PBEsol": -0.03}], "agreement": {"margin": 0.04, "all methods": {"on_each_member's_sign": {"agree": 1, "disagree": 1, "too_close_to_tell": 3}, "on_each_pair's_order": {"agree": 6, "disagree": 0, "too_close_to_tell": 4}}, "RPBE against r²SCAN+rVV10": {"on_each_member's_sign": {"agree": 1, "disagree": 1, "too_close_to_tell": 3}, "on_each_pair's_order": {"agree": 6, "disagree": 0, "too_close_to_tell": 4}, "mean_difference": 0.206, "mean_absolute_difference_as_percent_of_the_mean_size": 490.5, "mean_absolute_difference_in_changes_between_members_as_percent_of_their_mean_size": 25.7}, "PBEsol against r²SCAN+rVV10": {"on_each_member's_sign": {"agree": 1, "disagree": 0, "too_close_to_tell": 4}, "on_each_pair's_order": {"agree": 6, "disagree": 0, "too_close_to_tell": 4}, "mean_difference": 0.012, "mean_absolute_difference_as_percent_of_the_mean_size": 28.6, "mean_absolute_difference_in_changes_between_members_as_percent_of_their_mean_size": 14.3}}}, {"quantity": "heaped less flat, for the whole cluster (positive if flat is lower), in eV", "methods_and_checks": ["Slab DFT in our DFT code, on the lowest flat and heaped clusters that a search with learned potentials and DFT found. Each semilocal method relaxed those, and any hybrid's or VASP's values are single points. A positive binding is a gain. One that breaks or much stretches a bond of the slab counts as reacted, and is used only where no other was found, or where most clusters react. A cluster is heaped if an atom sits on top of others, or stands over 1.2 Å above one and clearly further from the slab, so an upright one counts. Any other is called flat, and can be tilted, puckered or even three-dimensional. Either may be a saddle. This method missed our own marks against measurements. In r²SCAN+rVV10, dimers' binding on metals had a median error of 47% (0.09 eV; always guessing the measured median gives 34%), too strong in 6 of 14, with the right sign in 10 of 11 changes over 0.1 eV. Lone atoms' binding, nearly all on metals, had a median error of 26% (0.53 eV; always guessing the measured median gives 15%), too strong in 21 of 26, with the right sign in 48 of 62 changes over 0.1 eV. Whether the flat cluster of six is the lower gave the observed wetting in 50 of 59 pairs, and wrongly said 'wets' in 9 and 'does not wet' in 0, while guessing that metals alone are wetted gets 50. No nitride, silica or passivated face was among these. The search can miss a form's lowest cluster, and the slab, its mesh or a sheet's cell can be too small. A search of twice the effort from another seed, on 25 random pairs whose surface mostly stays intact, ended over 0.1 eV lower for 8 of 129 structures and as much higher for 1 (by at most 1.2 eV, or 11% of that one's binding against free atoms). It found 6 forms that the first hadn't, and missed 3. With a denser mesh (and a metal one layer thicker) or a wider sheet, the binding per atom of 12 clusters of four against free atoms moved by at most 0.09 eV (2%). Heaped less flat moved by at most 0.11 eV (10% of its mean size), but for one case whose new search missed the lowest heap, by 2.0 eV."], "members": [{"member": "4 atoms", "r²SCAN+rVV10": 0.95, "RPBE": 0.72, "PBEsol": 1.06}, {"member": "5 atoms", "r²SCAN+rVV10": 0.69, "RPBE": 0.38, "PBEsol": 0.72}, {"member": "6 atoms", "r²SCAN+rVV10": 0.3, "RPBE": 0.22}], "agreement": {"margin": 0.05, "all methods": {"on_each_member's_sign": {"agree": 3, "disagree": 0}, "on_each_pair's_order": {"agree": 3, "disagree": 0}}, "RPBE against r²SCAN+rVV10": {"on_each_member's_sign": {"agree": 3, "disagree": 0}, "on_each_pair's_order": {"agree": 3, "disagree": 0}, "mean_difference": -0.207, "mean_absolute_difference_as_percent_of_the_mean_size": 32.0, "mean_absolute_difference_in_changes_between_members_as_percent_of_their_mean_size": 35.4}, "PBEsol against r²SCAN+rVV10": {"on_each_member's_sign": {"agree": 2, "disagree": 0}, "on_each_pair's_order": {"agree": 1, "disagree": 0}, "mean_difference": 0.07, "mean_absolute_difference_as_percent_of_the_mean_size": 8.5, "mean_absolute_difference_in_changes_between_members_as_percent_of_their_mean_size": 30.8}}}]}